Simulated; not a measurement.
{"property": "nucleation of a metal on a surface: a small cluster, flat against heaped", "metal": "Zn", "atoms": 5, "substrate": "bare InP(110)", "series": ["Zn clusters on bare InP(110), by the number of atoms", "Clusters of 5 atoms on bare InP(110), by the metal", "Clusters of 5 Zn atoms, by the substrate"], "slab": "The slab was cut from the bulk crystal, with 5 atomic layers and a bare, relaxed back. The lowest 2 are held. Its cell has 60 atoms.", "method": "Plane-wave PAW DFT, with a dipole correction, a 2×2 k-mesh shifted off Γ and 0.03 eV of Gaussian smearing, from which the energies are extrapolated to none. r²SCAN+rVV10 (cutoff 450 eV) chose the structures. PBEsol (420 eV) and rev-vdW-DF2 (420 eV) relaxed those again wherever they give a value, with no wider search. All are on r²SCAN+rVV10's lattice. In the DFT code each final energy had a search for lower electronic states with collinear spins, which doesn't try every magnetic order. There is no spin–orbit, zero-point or thermal term, and no vibrations were calculated. The free atom is in each method's lowest state, which needn't be the real atom's.", "search": "The learned potentials PET-MAD-S v1.6.0 and PET-OMat-S v1.0.0 (with D3) and a third one relaxed 510 random, grown and altered starts, and any that split or came within 4.3 Å of its periodic image was dropped. r²SCAN+rVV10 at 450 eV on a 1×1 k-mesh shifted off Γ began to relax 21 of their low structures, and went on with 8, of which 2 had the full settings. A potential also chose some of the relaxations' steps, but every structure here ends on DFT's own forces (at most 0.06 eV/Å, or 0.08 in the other relaxed methods).", "definitions": "A cluster is heaped if an atom sits on top of others, or stands over 1.2 Å above one and clearly further from the slab, so an upright one counts. Any other is called flat, and can be tilted, puckered or even three-dimensional. Either may be a saddle. One under which a bond of the slab has parted counts apart, as reacted. Reactions, alloying and defects weren't searched for. But for their difference, the energies are of the lower of flat and heaped, and a positive binding is a gain.", "known_errors": "This method missed our own marks against measurements. In r²SCAN+rVV10, dimers' binding on metals had a median error of 47% (0.09 eV; always guessing the measured median gives 34%), too strong in 6 of 14, with the right sign in 10 of 11 changes over 0.1 eV. Lone atoms' binding, nearly all on metals, had a median error of 26% (0.53 eV; always guessing the measured median gives 15%), too strong in 21 of 26, with the right sign in 48 of 62 changes over 0.1 eV. Whether the flat cluster of six is the lower gave the observed wetting in 50 of 59 pairs, and wrongly said 'wets' in 9 and 'does not wet' in 0, while guessing that metals alone are wetted gets 50. No nitride, silica or passivated face was among these. A search of twice the effort from another seed, on 25 random pairs of this sort, ended over 0.1 eV lower for 8 of 129 structures and as much higher for 1 (by at most 1.2 eV, or 11% of that one's binding against free atoms). It found 6 forms that the first hadn't, and missed 3. With a denser mesh (and a metal one layer thicker) or a wider sheet, the binding per atom of 12 clusters of four against free atoms moved by at most 0.09 eV (2%). Heaped less flat moved by at most 0.11 eV (10% of its mean size), but for one case whose new search missed the lowest heap, by 2.0 eV.", "doubts": ["Some of these results are doubtful; see the notes after them."], "note": "Its flat form's atoms differ in height by 2.0 Å, so that form isn't a level layer.", "energies_eV": {"heaped less flat, for the whole cluster (positive if flat is lower)": {"r²SCAN+rVV10": 0.41, "PBEsol": 0.4, "rev-vdW-DF2": 0.2}, "binding per atom, against lone adatoms": {"r²SCAN+rVV10": 0.05, "PBEsol": 0.06, "rev-vdW-DF2": -0.02}, "binding of the last atom, against a lone adatom": {"r²SCAN+rVV10": 0.24, "PBEsol": 0.23, "rev-vdW-DF2": -0.05}, "energy per atom over the bulk metal": {"r²SCAN+rVV10": 0.53, "PBEsol": 0.52, "rev-vdW-DF2": 0.38}, "binding per atom, against free atoms": {"r²SCAN+rVV10": 1.15, "PBEsol": 1.07, "rev-vdW-DF2": 0.73}, "binding against two clusters, of 3 and 2 atoms": {"r²SCAN+rVV10": 0.18, "PBEsol": 0.05}}, "agreement_on_the_sign": {"heaped less flat, for the whole cluster (positive if flat is lower)": "all 3 methods agree", "binding per atom, against lone adatoms": "too close to tell, as a value is within 0.04 eV of zero"}, "structures_in_r²SCAN+rVV10": {"surface_cell_ang": [[12.49, 0.0], [0.0, 11.77]], "flat": {"shape": "three-dimensional", "raised_atoms": 0, "distances_between_neighbours_ang": [2.34, 2.42, 2.46, 2.52, 2.9], "each_atom's_nearest_in_the_slab_ang": ["P 2.37, In 2.60", "P 2.29", "In 2.65, P 2.84", "P 2.31", "P 2.99, In 3.28"], "heights_over_the_clean_slab's_highest_atom_but_H_ang": [0.83, 1.66, 1.92, 0.68, 2.66], "largest_move_of_a_slab_atom_but_H_ang": 0.75, "bader_charge_e": 0.86, "atoms'_Hirshfeld_moments_muB": [0.0, 0.0, 0.0, 0.0, 0.0], "moment_of_the_cell_muB": 0.0, "highest_filled_and_lowest_empty_level_on_the_mesh_from_the_vacuum_eV": [-4.71, -3.37], "binding_within_the_cluster_lifted_off_and_frozen_eV": 0.48, "binding_of_that_frozen_cluster_to_the_slab_eV": 5.28, "distance_to_its_periodic_image_ang": 6.1, "atoms_from_its_middle_ang": ["Zn -0.16 2.64 -0.72", "Zn -2.11 1.27 0.11", "Zn 1.52 -1.14 0.37", "Zn 0.85 -3.16 -0.87", "Zn -0.10 0.38 1.11"], "nearest_slab_atoms_ang": ["P -3.04 0.36 -1.77", "P 1.05 -5.29 -1.75", "P 0.99 0.79 -1.64", "In -1.05 4.90 -1.65", "In 3.18 -0.90 -1.68", "In -0.83 -1.11 -1.72", "In 1.09 -3.94 -3.96", "P -1.03 3.51 -3.88"]}, "heaped": {"shape": "three-dimensional", "raised_atoms": 1, "distances_between_neighbours_ang": [2.41, 2.42, 2.45, 2.46], "each_atom's_nearest_in_the_slab_ang": ["P 2.32", "P 2.37, In 2.63", "P 2.39", "In 2.64, P 2.96", "P 3.38"], "heights_over_the_clean_slab's_highest_atom_but_H_ang": [0.68, 0.81, 1.58, 1.81, 3.12], "largest_move_of_a_slab_atom_but_H_ang": 0.74, "bader_charge_e": 0.71, "atoms'_Hirshfeld_moments_muB": [0.0, 0.0, 0.0, 0.0, 0.0], "moment_of_the_cell_muB": 0.0, "highest_filled_and_lowest_empty_level_on_the_mesh_from_the_vacuum_eV": [-4.5, -3.42], "binding_within_the_cluster_lifted_off_and_frozen_eV": 0.39, "binding_of_that_frozen_cluster_to_the_slab_eV": 4.97, "distance_to_its_periodic_image_ang": 6.4, "atoms_from_its_middle_ang": ["Zn -0.34 -3.31 -0.92", "Zn 2.24 2.57 -0.79", "Zn -0.02 2.02 -0.02", "Zn -1.51 -1.47 0.21", "Zn -0.37 0.20 1.53"], "nearest_slab_atoms_ang": ["P -0.70 -5.44 -1.78", "P 3.03 0.52 -1.69", "P -1.04 0.71 -1.74", "In 1.53 4.88 -1.82", "In -3.13 -0.91 -1.81", "In 0.90 -1.01 -1.78", "In -0.89 -3.97 -3.97", "In 3.16 1.93 -3.91"]}}, "lone_adatom": {"binding_against_the_free_atom_eV": {"r²SCAN+rVV10": 1.1, "PBEsol": 1.01, "rev-vdW-DF2": 0.75}, "in_r²SCAN+rVV10": {"each_atom's_nearest_in_the_slab_ang": ["P 2.45, In 2.63"], "heights_over_the_clean_slab's_highest_atom_but_H_ang": [0.74], "largest_move_of_a_slab_atom_but_H_ang": 0.58, "bader_charge_e": 0.25, "atoms'_Hirshfeld_moments_muB": [0.0], "moment_of_the_cell_muB": 0.0, "highest_filled_and_lowest_empty_level_on_the_mesh_from_the_vacuum_eV": [-5.3, -3.65]}}, "free_atom's_unpaired_electrons": {"r²SCAN+rVV10": 0.0, "PBEsol": 0.0, "rev-vdW-DF2": 0.0, "HSE06+D3(BJ)": 0.0}, "bulk_metal_cohesive_energy_eV": {"r²SCAN+rVV10": 1.69, "PBEsol": 1.58, "rev-vdW-DF2": 1.1}, "clean_slab_in_r²SCAN+rVV10": {"band_edges_from_the_vacuum_on_a_2x2_mesh_through_Gamma_eV": [-5.41, -4.07]}, "other_runs": "Those of the lone adatom, the clean slab and the other references are in this pair's record of two atoms, and each smaller cluster's in its own.", "notes_on_the_results": {"doubts": ["The lone adatom is only metastable. A separate search found one that stretches or opens a bond of the surface, and is more strongly bound by 0.42 eV in r²SCAN+rVV10 (28% of its binding)."]}, "run_times": ["relaxations with a learned potential, and not DFT, 5 runs (65 atoms): 1 to 17 s each on one shared H100.", "search for a cluster's structures on the learned potential PET-MAD-S v1.6.0 (65 atoms): 374 s on 8 vCPUs (Intel Xeon).", "search for a cluster's structures on the learned potential PET-OMat-S v1.0.0 (65 atoms): 325 s on 8 vCPUs (AMD EPYC).", "r²SCAN+rVV10 points of a first look at a cluster, in the DFT code, 8 runs (65 atoms): 11 to 19 s each on one H100.", "r²SCAN+rVV10 points of a first look at a cluster (first steps chosen on PET-OMat-S v1.0.0, corrected to them), in the DFT code, 6 runs (65 atoms): 17 to 26 s each on one H100.", "r²SCAN+rVV10 points of a first look at a cluster (first steps chosen on PET-MAD-S v1.6.0, corrected to them), in the DFT code, 7 runs (65 atoms): 19 to 31 s each on one H100.", "r²SCAN+rVV10 points that relax a cluster, in the DFT code, 3 runs (65 atoms): 9 to 12 s each on one H100.", "r²SCAN+rVV10 points that relax a cluster (first steps chosen on PET-OMat-S v1.0.0, corrected to them), in the DFT code, 2 runs (65 atoms): 14 s each on one H100.", "r²SCAN+rVV10 points that relax a cluster (first steps chosen on PET-MAD-S v1.6.0, corrected to them), in the DFT code, 3 runs (65 atoms): 15 to 25 s each on one H100.", "r²SCAN+rVV10 points that relax a cluster, with the search for lower states (first steps chosen on PET-MAD-S v1.6.0, corrected to them), in the DFT code, 2 runs (65 atoms): 21 to 26 s each on one H100.", "PBEsol points that relax a cluster, with the search for lower states (first steps chosen on PET-MAD-S v1.6.0, corrected to them), in the DFT code, 2 runs (65 atoms): 19 to 23 s each on one H100.", "rev-vdW-DF2 points that relax a cluster, with the search for lower states (first steps chosen on PET-MAD-S v1.6.0, corrected to them), in the DFT code, 2 runs (65 atoms): 25 to 28 s each on one H100.", "r²SCAN+rVV10 single points of a cluster lifted off its slab, with the search for lower states, in the DFT code, 2 runs (5 atoms): 11 to 15 s each on one H100."]}